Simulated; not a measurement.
{"property": "cleavage with guests", "host": "Mo", "host_structure": "bcc", "plane": "(1 0 0)", "guest": "Ta on Mo sites", "coverage": "2.52 per nm², which is 1 in 4 of the plane's own cells", "series": ["The cleavage of bcc Mo on (1 0 0), with guests on Mo sites, 1 in 4 cells", "The cleavage of bcc Mo on (1 0 0), with Ta on Mo sites"], "definition": "The guests lie in an ordered sheet at the cut. The work of separation is the energy to part the crystal at a cut, per unit area, and so is the sum of the two new faces' energies. The rigid one moves the two sides apart with no atom relaxed, and the traction is its slope with the opening. The relaxed work's change for each guest is the guest's energy on the new face less that in the crystal, which is the segregation energy in Rice and Wang's theory of embrittlement. A negative one weakens the crystal. The number of guests is fixed, as in a fast fracture, and every cell is neutral. The relaxed work takes them from their lowest form in the crystal to their lowest on a face, and the rigid one parts the crystal as it has relaxed around them. The rigid values are those of one cut. The cut one layer further along, or one that leaves the guests on the other half, can be weaker. Other defects of the same atoms in the crystal, such as an interstitial guest beside a vacancy, weren't searched, and may be lower. The z axis is the plane's normal, so a slab's upper face is (1 0 0).", "method": "r²SCAN in VASP 6.6.1 (a patched build), on 40 sites that are 15.8 Å thick, in a cell of 6.30 × 6.30 Å, with about 12.5 Å of vacuum once they're apart. The learned potential PET-MAD ranked the plane's cuts, of which r²SCAN's lowest was taken, and searched the clean faces for a reconstruction in this cell. It then relaxed the guest from the faces' outermost Mo sites, and from each sort of Mo site in the crystal, in 22 relaxations. r²SCAN relaxed the lowest forms, and every value and structure here is DFT's. In the crystal the plane's lattice and the cell's lean were held, and its height relaxed on the coarser mesh, so the traction at no opening isn't quite zero. Moments were tried with the guest in the crystal and on a face. In the guest's relaxations, the host's own atoms were given moments only on a face whose clean form has some. Proposed forms in which a layer peels off, or a whole dense plane of a clean face slides onto other sites, were left out, since in a metastable crystal they begin another phase. The slab's middle, with 8 of its atoms, was held as in the crystal. The rest was relaxed on 18 k-points, and the energy is on 49 k-points, with Methfessel–Paxton smearing of 0.16 eV and, where its faces differ, a dipole correction. A relaxation had that only if the slab has a gap and its two vacuum levels differ by over 1 eV. The closed cell has the same points in the plane, and its cut was opened by lengthening its third vector, with fewer points along that as it opens, which can move the curve's tail by up to 3% of the work. All values are from plane waves to 600 eV and the PAW datasets Mo_sv_GW and Ta_sv_GW. Stresses were corrected for the basis's Pulay stress. Moments, parallel on each face, were tried on any d elements among the atoms that lose bonds. A magnetic state is given if it's over 4 meV lower, so where moments are just setting in, a traction can be too high by a few per cent of the peak. PBEsol, RPBE and r²SCAN+rVV10 repeated the key energies, and the traction at r²SCAN's peak, as single points on its structures, strained to their own lattices, but for r²SCAN+rVV10, which is on r²SCAN's. The other functionals had the starting moments of r²SCAN's magnetic states, and tried no others. Bader's charges are from critic2. Neighbours are listed out to 3.33 Å, or to 1.22 times the nearest one's distance if that is more, and gaps are those on the k-mesh. There is no spin–orbit coupling, zero-point motion or temperature.", "known_errors": "On the cases calculated so far, the main method missed its check against published measurements, most of them taken from abstracts or at second hand: against solutes' measured enthalpies of segregation to elements' surfaces, the sign was right in 63 of 69. The size was off by 85% (0.33 eV) at the median of 30, and typically 1.7 times the measured one, and the order was right in 87% of the pairs whose measurements differ by over 30%. In a few tests, a finer k-mesh, a thicker slab or single points in a second code, our DFT code, moved a guest's change in the relaxed work by about 0.01 eV, or under 1% of its cell's work. A harder search of 9 random cases moved none by over 0.01 eV. Those forms are included, but a face, or a guest on a site, may have a lower one too. The changes in the rigid work and the traction depend far more on the guest's form, and on how it lies to the cut: with N in AlN, two equally low forms give the first as 0.0 and −1.0 eV. ", "doubts": ["Some of these results are doubtful; see the notes after them."], "change_in_the_relaxed_work_eV_per_guest": {"r2SCAN": 0.3, "PBEsol": 0.21, "RPBE": 0.26, "r2SCAN+rVV10": 0.29}, "agreement_on_that_change": "The methods agree on the sign. They span 0.09 eV, or 34% of their mean size.", "change_in_the_relaxed_work_percent": {"r2SCAN": 1.8, "PBEsol": 1.2, "RPBE": 1.7, "r2SCAN+rVV10": 1.6}, "change_in_the_rigid_work_eV_per_guest": {"r2SCAN": 0.15, "PBEsol": 0.11, "RPBE": 0.17, "r2SCAN+rVV10": 0.14}, "change_in_the_peak_traction_percent": {"r2SCAN": 1.3, "PBEsol": 0.5, "RPBE": 1.0, "r2SCAN+rVV10": 1.2}, "agreement_on_the_traction's_change": "Every method is within 1.5 percentage points of zero.", "relaxed_work_of_separation_J_per_m2": {"with_guests": {"r2SCAN": 6.93, "PBEsol": 7.16, "RPBE": 6.06, "r2SCAN+rVV10": 7.6}, "clean": {"r2SCAN": 6.81, "PBEsol": 7.08, "RPBE": 5.96, "r2SCAN+rVV10": 7.48}}, "peak_traction_GPa": {"with_guests": {"r2SCAN": 43.4, "PBEsol": 42.4, "RPBE": 37.5, "r2SCAN+rVV10": 45.1}, "clean": {"r2SCAN": 42.9, "PBEsol": 42.2, "RPBE": 37.1, "r2SCAN+rVV10": 44.6}}, "cut": {"bonds_broken_in_the_cell": "16 Mo–Mo of 2.73 Å, 8 Mo–Mo of 3.15 Å", "outermost_atoms": "4 Mo on both faces", "gap_between_its_atomic_planes_ang": 1.58}, "perfect_crystal_r2SCAN": {"space_group": "Im-3m (229)", "conventional_cell_to_which_the_indices_refer": {"a_ang": 3.151}, "atoms": [{"element": "Mo", "neighbours_ang": "8 Mo at 2.729, 6 Mo at 3.151", "bader_charge_e": 0.0}]}, "guest_in_the_crystal_r2SCAN": {"distance_from_the_cut's_middle_ang": 0.8, "neighbours_ang": "8 Mo at 2.749, 6 Mo at 3.155", "bader_charge_e": 0.58, "expansion_along_the_normal_ang": 0.03, "starts_on_the_coarser_mesh": [{"start": "one of the search's", "ended": "as the one given"}], "structure": {"cell_ang": [[6.303, 0.0, 0.0], [0.0, 6.303, 0.0], [0.0, 0.0, 15.785]], "atoms_ang": ["Mo 1.567 -1.567 0.803", "Mo 3.151 -3.151 2.372", "Mo 4.727 -4.727 3.952", "Mo 6.303 -6.303 5.523", "Mo 7.879 -7.879 7.103", "Mo 9.454 -9.454 8.678", "Mo 11.030 -11.030 10.254", "Mo 12.606 -12.606 11.840", "Mo 14.172 -14.172 13.403", "Mo 1.567 1.567 0.803", "Mo 3.151 0.000 2.376", "Mo 4.727 -1.576 3.952", "Mo 6.303 -3.151 5.526", "Mo 7.879 -4.727 7.103", "Mo 9.454 -6.303 8.680", "Mo 11.030 -7.879 10.254", "Mo 12.606 -9.454 11.830", "Mo 14.172 -11.039 13.403", "Mo 15.757 -12.606 14.995", "Mo 4.736 -1.567 0.803", "Mo 6.303 -3.151 2.376", "Mo 7.879 -4.727 3.952", "Mo 9.454 -6.303 5.526", "Mo 11.030 -7.879 7.103", "Mo 12.606 -9.454 8.680", "Mo 14.181 -11.030 10.254", "Mo 15.757 -12.606 11.830", "Mo 17.342 -14.172 13.403", "Mo 18.908 -15.757 14.995", "Mo 4.736 1.567 0.803", "Mo 6.303 0.000 2.366", "Mo 7.879 -1.576 3.952", "Mo 9.454 -3.151 5.528", "Mo 11.030 -4.727 7.103", "Mo 12.606 -6.303 8.683", "Mo 14.181 -7.879 10.254", "Mo 15.757 -9.454 11.834", "Mo 17.342 -11.039 13.403", "Mo 18.908 -12.606 14.995", "Ta 15.757 -15.757 14.995"]}}, "guest_on_a_face_r2SCAN": {"face": "upper", "height_over_the_host's_outermost_atom_ang": 0.07, "neighbours_ang": "1 Mo at 2.569, 2 Mo at 2.713, 1 Mo at 2.848, 2 Mo at 2.871, 1 Mo at 3.128", "bader_charge_e": 0.35, "work_function_eV": 3.99, "starts_on_the_coarser_mesh": [{"start": "one of the search's", "energy_eV": 0.01}, {"start": "a trial of moments", "ended": "as the one given"}], "structure": {"cell_ang": [[6.303, 0.0, 0.0], [0.0, 6.303, 0.0], [0.0, 0.0, 26.7]], "atoms_ang": ["Mo 1.753 -1.401 6.367", "Mo 3.145 -3.159 7.801", "Mo 4.732 -4.724 9.410", "Mo 6.305 -6.302 10.965", "Mo 7.879 -7.879 12.553", "Mo 9.455 -9.455 14.128", "Mo 11.028 -11.037 15.710", "Mo 12.602 -12.611 17.292", "Mo 14.188 -14.180 18.867", "Mo 1.404 1.402 6.366", "Mo 3.166 0.013 7.800", "Mo 4.727 -1.577 9.410", "Mo 6.308 -3.150 10.965", "Mo 7.879 -4.728 12.553", "Mo 9.455 -6.304 14.128", "Mo 11.025 -7.884 15.709", "Mo 12.611 -9.453 17.269", "Mo 14.159 -11.054 18.878", "Mo 15.971 -12.441 20.321", "Mo 4.555 -1.749 6.368", "Mo 6.317 -3.138 7.800", "Mo 7.878 -4.729 9.408", "Mo 9.457 -6.300 10.965", "Mo 11.031 -7.879 12.553", "Mo 12.606 -9.455 14.128", "Mo 14.181 -11.032 15.709", "Mo 15.760 -12.602 17.269", "Mo 17.311 -14.204 18.860", "Mo 19.075 -15.544 20.321", "Mo 4.903 1.751 6.367", "Mo 6.297 -0.008 7.799", "Mo 7.883 -1.572 9.410", "Mo 9.458 -3.149 10.967", "Mo 11.031 -4.728 12.553", "Mo 12.606 -6.304 14.128", "Mo 14.176 -7.882 15.710", "Mo 15.748 -9.465 17.282", "Mo 17.336 -11.024 18.867", "Mo 18.719 -12.797 20.335", "Ta 15.620 -15.896 20.404"]}}, "clean_slab_r2SCAN": {"work_function_eV": 3.97, "largest_move_from_the_crystal's_sites_ang": 0.27, "gain_over_the_plane's_own_cell_by_reconstructing_J_per_m2": 0.15}, "rigid_opening_with_guests_r2SCAN": {"columns": ["opening_ang", "energy_J_per_m2", "traction_GPa", "largest_moment_muB"], "rows": ["0 | 0.0 | -0.51 | –", "0.25 | 0.438 | 31.4 | –", "0.45 | 1.185 | 41.5 | –", "0.61 | 1.87 | 43.4 | –", "0.65 | 2.043 | 43.3 | –", "0.9 | 3.099 | 40.4 | –", "1.4 | 4.83 | 29.3 | –", "2.2 | 6.447 | 12.5 | 0.81", "apart | 7.634 | – | 1.02"]}, "rigid_opening_clean_r2SCAN": {"columns": ["opening_ang", "energy_J_per_m2", "traction_GPa", "largest_moment_muB"], "rows": ["0 | 0.0 | -0.46 | –", "0.25 | 0.418 | 31.0 | –", "0.45 | 1.153 | 40.9 | –", "0.65 | 2.0 | 42.9 | –", "0.9 | 3.052 | 40.6 | –", "1.4 | 4.792 | 29.3 | –", "2.2 | 6.391 | 12.4 | 0.62", "apart | 7.573 | – | 0.74"]}, "notes_on_the_results": {"doubts": ["From either of two starts, a single point for PBEsol's value kept under half the moments of the state that it repeats, so it may be another magnetic state's.", "From either of two starts, a single point for RPBE's value kept under half the moments of the state that it repeats, so it may be another magnetic state's.", "From either of two starts, a single point for r²SCAN's value kept under half the moments of the state that it repeats, so it may be another magnetic state's.", "From either of two starts, a single point for r²SCAN+rVV10's value kept under half the moments of the state that it repeats, so it may be another magnetic state's.", "r²SCAN gave the host's atoms at the faces moments of up to 1.02 μB, though the crystal isn't a magnet. It tends to overstate metals' magnetism."]}, "run_times": ["r²SCAN relaxation of the crystal, in VASP (1 atoms): 178 s on 16 vCPUs (AMD EPYC).", "a search of cuts and their faces on the learned potential PET-MAD (10 atoms): 68 s on 16 vCPUs (Intel Xeon).", "r²SCAN relaxation of a slab, in VASP (10 atoms): 504 s on 16 vCPUs (AMD EPYC).", "r²SCAN trial of moments, in VASP (10 atoms): 2,384 s on 16 vCPUs (AMD EPYC).", "r²SCAN relaxation of a slab, from a shake, in VASP (10 atoms): 1,091 s on 16 vCPUs (AMD EPYC).", "a search of faces in a wider cell on the learned potential PET-MAD (40 atoms): 252 s on 16 vCPUs (Intel Xeon).", "r²SCAN relaxation of a slab, in VASP, 4 runs (40 atoms): 1,081 to 10,701 s each on 32 vCPUs (AMD EPYC, Intel Xeon).", "r²SCAN trial of moments, in VASP, 2 runs (40 atoms): 5,073 to 6,161 s each on 32 vCPUs (AMD EPYC).", "r²SCAN relaxation of a slab, from a shake, in VASP (40 atoms): 6,433 s on 32 vCPUs (AMD EPYC).", "a search of a guest's sites on the learned potential PET-MAD (40 atoms): 78 s on 16 vCPUs (Intel Xeon).", "r²SCAN single point of the closed cell, in VASP, 3 runs (40 atoms): 1,000 to 1,833 s each on 32 vCPUs (AMD EPYC).", "r²SCAN single point of a slab, in VASP, 5 runs (40 atoms): 3,921 to 13,086 s each on 32 vCPUs (AMD EPYC, Intel Xeon).", "r²SCAN single point of a partly opened cut, in VASP, 13 runs (40 atoms): 1,356 to 7,191 s each on 32 vCPUs (AMD EPYC, Intel Xeon).", "PBEsol relaxation of the crystal, in VASP (1 atoms): 78 s on 16 vCPUs (AMD EPYC).", "PBEsol single point of the closed cell, in VASP, 2 runs (40 atoms): 855 to 1,152 s each on 32 vCPUs (AMD EPYC, Intel Xeon).", "PBEsol single point of a slab, in VASP, 7 runs (40 atoms): 1,994 to 7,598 s each on 32 vCPUs (AMD EPYC, Intel Xeon).", "PBEsol single point of a partly opened cut, in VASP, 2 runs (40 atoms): 907 to 1,223 s each on 32 vCPUs (AMD EPYC, Intel Xeon).", "RPBE relaxation of the crystal, in VASP (1 atoms): 36 s on 16 vCPUs (AMD EPYC).", "RPBE single point of the closed cell, in VASP, 2 runs (40 atoms): 942 to 1,473 s each on 32 vCPUs (Intel Xeon).", "RPBE single point of a slab, in VASP, 7 runs (40 atoms): 1,734 to 11,624 s each on 32 vCPUs (AMD EPYC, Intel Xeon).", "RPBE single point of a partly opened cut, in VASP, 2 runs (40 atoms): 847 to 3,313 s each on 32 vCPUs (AMD EPYC).", "r²SCAN+rVV10 single point of the closed cell, in VASP, 2 runs (40 atoms): 1,224 to 1,391 s each on 32 vCPUs (AMD EPYC).", "r²SCAN+rVV10 single point of a slab, in VASP, 5 runs (40 atoms): 1,966 to 8,365 s each on 32 vCPUs (AMD EPYC, Intel Xeon).", "r²SCAN+rVV10 single point of a partly opened cut, in VASP, 2 runs (40 atoms): 1,623 to 1,687 s each on 32 vCPUs (AMD EPYC).", "r²SCAN relaxation of the crystal with its guest, in VASP (40 atoms): 2,340 s on 32 vCPUs (AMD EPYC)."]}